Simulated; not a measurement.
{"formula": "Cm(CN2)Cl", "space_group": "P2_1/m", "property": "effective masses", "method": {"name": "r²SCAN without spin–orbit coupling or phonons, as the bare bands' conductivity masses, averaged over each edge's carriers at 300 K", "program": "The DFT code and BoltzTraP2 26.3.1", "known_error": "We have no test on magnets or on bands as narrow as its electrons', whose masses depend strongly on the functional, and whose real carriers often hop as small polarons."}, "notes": ["A carrier's mass is the harmonic mean over directions.", "The distance to the next band is the least at one k-point, among the states within 0.1 eV of the edge.", "The masses are averaged over magnetic domains.", "The moments are held in their order, which a real crystal may have lost at 300 K. Another order, even of nearly the same energy, can halve or double a heavy mass.", "In reality an actinide's 5f bands are much changed by spin–orbit coupling and by correlation, which are left out, so the figures for any edge that is made of them are only a rough guide.", "The remaining notes are on the crystal's structure and ground state.", "Nearly all the compounds of Cm from which the hull is built are copies of like elements' compounds, so a missing competing phase is likelier than usual.", "The gap in r²SCAN is typically 20 to 30% too narrow, by our tests.", "With spin–orbit coupling a gap in r²SCAN is usually too narrow, so it needn't be nearer the real one than the gap without.", "r²SCAN can choose the wrong magnetic order, or give one to a crystal that really has none."], "values": {"electron_mass_mₑ": 15, "electron_masses_by_direction_mₑ": {"at 12° from a": 9.3, "along b": 16, "at 12° from the normal to the ab plane": 38}, "electron_density_of_states_mass_mₑ": 12, "effective_density_of_conduction_states_at_300_K_per_cm3": 1.1e+21, "distance_to_the_next_conduction_band_of_its_spin_eV": 0.0, "hole_mass_mₑ": 2.6, "hole_masses_by_direction_mₑ": {"along a": 0.99, "along b": 8.8, "normal to the ab plane": 30}, "hole_density_of_states_mass_mₑ": 6.5, "effective_density_of_valence_states_at_300_K_per_cm3": 4.2e+20, "distance_to_the_next_valence_band_of_its_spin_eV": 0.02}, "structure": {"cell": {"a": 5.317, "b": 3.841, "c": 7.459, "beta": 99.5}, "sites": [["Cm", "2e", 0.1695, 0.25, 0.2358], ["C", "2e", 0.3493, 0.25, 0.8588], ["N", "2e", 0.1244, 0.25, 0.8836], ["N", "2e", 0.5703, 0.25, 0.8385], ["Cl", "2e", 0.7483, 0.25, 0.4621]], "relaxed_in": "r²SCAN", "starting_structure": "a guess, made by putting other elements into another crystal's structure, with its cell estimated from like compounds, by learned potentials and a fit to DFT's volumes"}, "ground_state": {"method": "r²SCAN", "program": "dft", "energy_above_hull_meV_per_atom": 0, "magnetic_order": "antiferromagnetic"}, "notes_on_the_results": {"notes": ["The magnetic cell is twice as large as the crystal's primitive cell. That folds the bands, so the next band can be the same one, brought from another wavevector."]}, "run_times": {"this_property": ["r²SCAN single point with band energies, 6 runs (20 atoms, 144 k-points, spin-polarised): from 35 s (bands at 1 k-point) to 3.4 min (bands at 301 k-points) on 16 vCPUs (Intel Xeon), summing to 11 min.", "BoltzTraP2, band interpolation and Boltzmann transport (20 atoms, 36 bands, 626 irreducible k-points): 16 s on 4 vCPUs (AMD EPYC).", "Together these used 2.9 vCPU-hours."]}}